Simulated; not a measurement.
{"formula": "Fr2NaHoBr6", "space_group": "Fm-3m", "property": "effective masses", "method": {"name": "r²SCAN+rVV10 without spin–orbit coupling or phonons, as the bare bands' conductivity masses, averaged over each edge's carriers at 300 K", "program": "Our DFT code and BoltzTraP2 26.3.1", "known_error": "We have no test with 4f electrons in the core, and in our tests against HSE06 with spin–orbit coupling, r²SCAN's mean masses were 8% off for the electrons of 12 semiconductors and 13% off for the holes of nine, which were mostly too light."}, "notes": ["The distance to the next band is the least at one k-point, among the states within 0.1 eV of the edge.", "Spin–orbit coupling on its heavy atoms can change the masses markedly.", "Real 4f levels, which are left out, can lie within the gap, and then take the place of a band edge.", "Spin–orbit coupling splits a degenerate valence top, and in our tests on nine cubic crystals made the holes' density-of-states mass 1.8 times lighter.", "The remaining notes are on the crystal's structure and ground state.", "Nearly all the compounds of Fr from which the hull is built are copies of like elements' compounds, so a missing competing phase is likelier than usual.", "Ho is calculated as trivalent, with its 4f electrons held in the core, so their moment and levels are left out. Its PAW file is pslibrary's, regenerated with an added f projector that was set by agreement with VASP.", "The gap in r²SCAN+rVV10 is usually too narrow, but the 4f levels that are left out, above all Pr's and Tb's, can really lie inside a wide gap, and make the real one narrower still.", "With spin–orbit coupling a gap in r²SCAN+rVV10 is usually too narrow, so it needn't be nearer the real one than the gap without.", "The ground state's values with spin–orbit coupling are our DFT code's without it, plus the changes that VASP finds in r²SCAN, since our DFT code can't add it with our PAW files that hold 4f electrons in the core."], "caution": "The crystal's structure or ground state is in some doubt; see the notes after the results.", "values": {"electron_mass_mₑ": 1.6, "electron_density_of_states_mass_mₑ": 4.1, "effective_density_of_conduction_states_at_300_K_per_cm3": 2.1e+20, "conduction_bottom_at": "Γ", "distance_to_the_next_conduction_band_eV": 0.0, "hole_mass_mₑ": 1.9, "hole_density_of_states_mass_mₑ": 7.3, "effective_density_of_valence_states_at_300_K_per_cm3": 5e+20, "valence_top_at": "Γ", "distance_to_the_next_valence_band_eV": 0.0}, "structure": {"cell": {"a": 11.229}, "sites": [["Fr", "8c", 0.25, 0.25, 0.25], ["Na", "4a", 0, 0, 0], ["Ho", "4b", 0.5, 0.5, 0.5], ["Br", "24e", 0.2546, 0, 0]], "relaxed_in": "r²SCAN+rVV10", "starting_structure": "a guess, made by putting other elements into another crystal's structure, with its cell estimated from like compounds, by learned potentials and a fit to DFT's volumes"}, "ground_state": {"method": "r²SCAN+rVV10", "program": "our DFT code", "energy_above_hull_meV_per_atom": 0, "magnetic_order_without_4f_moments": "none"}, "notes_on_the_results": {"notes": ["Three bands meet at the conduction bottom, to within 5 meV.", "Three bands meet at the valence top, to within 5 meV.", "The remaining notes are on the crystal's structure and ground state.", "The ground state's band edges weren't searched for again with spin–orbit coupling, so its gap with that may be too wide."]}, "run_times": {"this_property": ["Our DFT code, r²SCAN+rVV10 single point with band energies, 3 runs (10 atoms, 3×3×3 k-mesh): from 21 s (bands at 1 k-point) to 36 s (bands at 25 k-points) on 4 vCPUs (Intel Xeon), summing to 88 s.", "Our DFT code, r²SCAN+rVV10 single point with band energies, 4 runs (10 atoms, 3×3×3 k-mesh): from 11 s (bands at 76 k-points) to 59 s (bands at 320 k-points) on 16 vCPUs (Intel Xeon), summing to 2.3 min.", "BoltzTraP2, band interpolation and Boltzmann transport (10 atoms, 10 bands, 254 irreducible k-points): 11 s on 4 vCPUs (AMD EPYC).", "Together these used 43 vCPU-minutes."]}}